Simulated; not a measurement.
{"formula": "In2Po3", "space_group": "Imm2", "property": "Bader charges", "method": {"name": "r²SCAN+rVV10, with Bader's analysis of the density", "program": "our DFT code", "known_error": "In our tests on over 100 crystals, our DFT code's and VASP's mean charges of an element differed by 0.01 e in the median, and by about 0.3 e at most, in perchlorates, where our DFT code's match a calculation with all the electrons."}, "notes": ["A Bader charge is not an oxidation state: in a salt it's usually smaller, and in an alloy it also counts how the atoms share the space.", "Our own script averages the atoms' charges, and gives any maximum of the density on a bond between two like atoms of a non-metal or metalloid to those atoms.", "Electrons between the atoms, as in an electride, count as an atom's unless the density has a maximum there.", "The values leave out spin–orbit coupling.", "The remaining notes are on the crystal's structure and ground state.", "Nearly all the compounds of Po from which the hull is built are copies of like elements' compounds, so a missing competing phase is likelier than usual."], "caution": "The crystal's structure or ground state is in some doubt; see the notes after the results.", "structure": {"cell": {"a": 4.491, "b": 13.484, "c": 6.347}, "sites": [["In", "4d", 0, 0.161, 0], ["Po", "2a", 0, 0, 0.288], ["Po", "4d", 0, 0.3554, 0.201]], "relaxed_in": "r²SCAN+rVV10", "starting_structure": "a guess, made by putting other elements into another crystal's structure, with its cell estimated from like compounds, by learned potentials and a fit to DFT's volumes"}, "values": {"mean_charges_e": {"In": 0.61, "Po": -0.41}, "mean_basin_volumes_Å3": {"In": 27.3, "Po": 45.8}}, "ground_state": {"method": "r²SCAN+rVV10", "program": "our DFT code", "energy_above_hull_meV_per_atom": 8, "magnetic_order": "none"}, "notes_on_the_results": {"notes": ["The remaining notes are on the crystal's structure and ground state.", "The ground state's bands, in r²SCAN+rVV10, touch or overlap only slightly, and that functional can close a real gap."]}, "run_times": {"this_property": ["Our DFT code, r²SCAN+rVV10 single point with Bader charges (5 atoms, 480 k-points): 53 s on 4 vCPUs (Intel Xeon)."]}}